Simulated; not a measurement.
{"material": "I4/mmm Nd₂O₂Te(103) on P-4m2 AlInAs₂(100) [zincblende (110)]", "family": "junctions of semiconductors and insulators", "design": {"substrate": "AlInAs2", "film": "Nd2O2Te", "fit": 1}, "method": "One abrupt interface between two stoichiometric slabs in vacuum, at 0 K, with the film strained to the substrate. Indices are on the axes of each space group's standard setting. Each crystal was relaxed beforehand in r²SCAN+rVV10 in VASP. The learned potential PET-MAD ranked its faces and endings, and with D3 chose the arrangement, and but for magnetic metals and some other magnets set the film's thinning and inner displacements and each slab's far face, which DFT holds as they are. r²SCAN+rVV10 in our DFT code (PAW, 480 eV, dipole correction) relaxed up to 6 Å on each side of the interface, and the same atoms of each slab alone, for up to three pairs of endings. The values are those of the pair with the highest work of separation less the cost of its two cuts, which is the potential's less what the bare slabs gain in DFT. Band edges are those of the unstrained bulk crystals in HSE06, plus any spin–orbit shift from r²SCAN in VASP, lined up by the atoms' potentials in each slab's middle, and followed to the interface along any field there.", "check_against_measurements": {"summary": "The valence offsets were compared with published measurements on 103 pairs, whatever face was measured, and the conduction offsets on 40, many of them derived from measured gaps. They were 0.91 and 0.93 eV off (root mean square). Half of the valence offsets were within 0.38 eV, but 19 missed by over 1 eV, and the worst by 3.9 eV. Sorted afterwards, those with a face that is said to be made neutral by a partly filled plane, or with a warning of a field, did no better than predicting no change, and those with a gap of over 6 eV were about 1.2 eV off. The work and the dipole are unchecked. About a fifth of the library was added after this comparison: most of its magnets, ordered alloys and semimetals, every crystal of over 24 atoms, and those with Pr, Nd or a noble gas.", "properties": {"valence offset": {"bar": "missed, with a mean error in a change of 0.92 eV, against a bar of 0.35 and 1.76 for predicting no change", "least_change_taken_as_resolved": "0.95 eV"}, "conduction offset": {"bar": "missed, with a mean error in a change of 0.70 eV, against a bar of 0.35 and 1.42 for predicting no change", "least_change_taken_as_resolved": "0.95 eV"}}}, "warnings": ["Under this face, AlInAs₂'s ordered cell has planes with unlike shares of In and Al, where a random alloy's are alike. So its bare levels and the values belong to this ordering and ending, and needn't be the alloy's.", "The 4f electrons of Nd are held in the core, as for a trivalent atom, by pslibrary's PAW files with an added f projector that was set by agreement with VASP.", "AlInAs₂ is a small ordered cell, which stands for a crystal whose mixed atoms are usually disordered. Its gap and band edges may differ from a random one's by a few tenths of an eV.", "In real Nd₂O₂Te, 4f levels can lie inside this gap, which may then be narrower, and neither code has them.", "Nothing tests how far the two crystals would react in time, or whether this interface could be grown. Other faces, endings or oxygen contents can give very different values."], "substrate": {"formula": "AlInAs2", "space_group": "P-4m2", "lattice_lengths_A": [4.14, 4.14, 5.898], "face": "(100)", "cells_in_the_ending": 1, "outer_planes_before_relaxing": "AlAs, InAs at 2.1 Å", "on_the_relaxed_bare_face": "each element's outermost atom lies at a depth of 0.0 Å for As, 0.8 Å for Al and 2.2 Å for In", "hse06_gap_eV": 1.4, "r2scan_rvv10_gap_without_spin_orbit_coupling_eV": 1.22, "spin_orbit_coupling_included": true, "bare_ionisation_energy_eV": 5.45, "bare_electron_affinity_eV": 4.05}, "film": {"formula": "Nd2O2Te", "space_group": "I4/mmm", "lattice_lengths_A": [4.046, 4.046, 12.863], "face": "(103)", "cells_in_the_ending": 1, "outer_planes_before_relaxing": "O, Nd₂Te at 0.7 Å, O at 1.5 Å, O at 2.9 Å", "on_the_relaxed_bare_face": "each element's outermost atom lies at a depth of 0.0 Å for O, 0.7 Å for Te and 0.7 Å for Nd", "note": "The lattice lengths are the unstrained crystal's, and the bare levels the strained film's.", "hse06_gap_eV": 2.17, "r2scan_rvv10_gap_without_spin_orbit_coupling_eV": 1.97, "spin_orbit_coupling_included": true, "bare_ionisation_energy_eV": 4.52, "bare_electron_affinity_eV": 2.35}, "fit": "2 cells of Nd₂O₂Te(103) on 3 of AlInAs₂(100), with [010] along [010], in 73.3 Å² and 142 atoms; the film is strained by +2.3% and +0.1% in the plane and −0.3% along its normal", "values": {"valence_offset_eV": -0.79, "conduction_offset_eV": -0.02, "work_of_separation_J_per_m2": 0.94, "shortest_distance_across_A": 1.82, "interface_dipole_eV": -1.73, "alignment": "between types I and II, as the two conduction edges are nearly level"}, "standard_errors": {}, "definitions": {"valence_offset_eV": "The film's valence edge less the substrate's.", "conduction_offset_eV": "The film's conduction edge less the substrate's.", "work_of_separation_J_per_m2": "The energy to part the interface into two relaxed slabs, with the film still strained.", "shortest_distance_across_A": "The shortest distance between an atom of the substrate and one of the film.", "interface_dipole_eV": "How far joining raises the film's levels against the substrate's, from where a common vacuum level puts them."}, "search": ["the learned potential PET-MAD, with D3's dispersion, relaxed 32 placings of 2 pairs of endings, and has a work of separation of 0.86 J/m² for this one", "AlInAs₂ ends, before relaxing and in one cell of its face, in AlAs, InAs at 2.1 Å", "Nd₂O₂Te ends, before relaxing and in one cell of its face, in O, Nd₂Te at 0.7 Å, O at 1.5 Å, O at 2.9 Å", "AlInAs₂'s indices are on its ordered cell's axes, and its (100) is the (110) face of its parent zincblende", "the potential has no spin, and was given La in place of Nd"], "other_endings": ["in the same DFT with AlInAs₂ ending in InAs, AlAs at 2.1 Å, which ranks 0.27 J/m² behind: valence offset −0.04 eV, conduction offset +0.73 eV, dipole −0.86 eV and work of separation 0.68 J/m², with a bare ionisation energy of 5.33 eV for AlInAs₂ and O–In nearest across (its joined cell's furthest atom, of In, moved 0.74 Å)"], "bonding": "shortest distance across 1.82 Å (O–Al, the film's atom first); contacts within 1.17 times their covalent radii and 0.7 Å of both atoms' shortest: O–Al 2.7 per nm² at 1.82–1.85 Å, Te–Al 1.4 per nm² at 2.74 Å, Nd–As 8.2 per nm² at 3.00–3.67 Å", "structure": {"cell_A": [[4.14, 0.0, 0.0], [0.0, 17.695, 0.0], [0.0, 0.0, 57.6]], "symbols": "In As Al As In As Al As In As Al As In As Al As In As Al As In As Al As In As Al As In As Al As In As Al As In As Al As In As Al As In As Al As In As Al As In As Al As In As Al As In As Al As In As Al As In As Al As O Nd Te Nd O O Nd Te Nd O O Nd Te Nd O O Nd Te Nd O O Nd Te Nd O O Nd Te Nd O O Nd Te Nd O O Nd Te Nd O O Nd Te Nd O O Nd Te Nd O O Nd Te Nd O O Nd Te Nd O O Nd Te Nd O O Nd Te Nd O", "substrate_atoms": 72, "positions_from_the_learned_potential_A": [[4.14, 17.25, 7.39], [2.07, 4.08, 6.73], [2.07, 2.95, 8.91], [0.0, 1.6, 8.98], [0.0, 17.68, 11.07], [2.07, 4.27, 11.03], [2.07, 2.95, 13.12], [0.0, 1.6, 13.12], [0.0, 0.0, 15.19], [2.07, 4.3, 15.19], [2.07, 2.95, 17.26], [0.0, 1.6, 17.26], [0.0, 0.0, 19.33], [2.07, 4.3, 19.33], [2.07, 2.95, 21.4], [0.0, 1.6, 21.4], [0.0, 0.0, 23.47], [2.07, 4.3, 23.47], [2.05, 3.04, 25.67], [4.13, 1.64, 25.58], [4.07, 17.55, 27.49], [1.97, 4.28, 27.94], [1.36, 2.42, 29.65], [3.45, 1.06, 29.7], [4.14, 5.46, 7.39], [2.07, 9.97, 6.73], [2.07, 8.85, 8.91], [0.0, 7.5, 8.98], [0.0, 5.88, 11.07], [2.07, 10.16, 11.03], [2.07, 8.85, 13.12], [0.0, 7.5, 13.12], [0.0, 5.9, 15.19], [2.07, 10.2, 15.19], [2.07, 8.85, 17.26], [0.0, 7.5, 17.26], [0.0, 5.9, 19.33], [2.07, 10.2, 19.33], [2.07, 8.85, 21.4], [0.0, 7.5, 21.4], [0.0, 5.9, 23.47], [2.07, 10.2, 23.47], [2.1, 8.73, 25.46], [0.02, 7.38, 25.62], [0.0, 6.03, 27.96], [2.29, 10.35, 27.25], [2.47, 9.47, 29.46], [0.36, 8.04, 29.72], [4.14, 11.36, 7.39], [2.07, 15.87, 6.73], [2.07, 14.74, 8.91], [0.0, 13.4, 8.98], [0.0, 11.78, 11.07], [2.07, 16.06, 11.03], [2.07, 14.75, 13.12], [0.0, 13.4, 13.12], [0.0, 11.8, 15.19], [2.07, 16.09, 15.19], [2.07, 14.75, 17.26], [0.0, 13.4, 17.26], [0.0, 11.8, 19.33], [2.07, 16.09, 19.33], [2.07, 14.75, 21.4], [0.0, 13.4, 21.4], [0.0, 11.8, 23.47], [2.07, 16.09, 23.47], [2.04, 14.76, 25.49], [4.12, 13.51, 25.37], [0.23, 11.87, 27.31], [2.03, 15.96, 27.6], [2.32, 14.39, 29.52], [0.25, 13.1, 29.55], [0.85, 10.72, 50.87], [0.84, 12.98, 50.18], [0.84, 6.9, 50.18], [2.91, 9.86, 50.18], [2.91, 12.07, 49.45], [0.84, 13.38, 47.92], [2.91, 6.84, 47.26], [0.85, 9.67, 47.23], [2.91, 12.53, 47.11], [0.85, 5.93, 46.46], [2.92, 7.29, 44.9], [2.92, 9.62, 44.21], [0.85, 12.41, 44.19], [0.85, 6.36, 44.17], [0.85, 8.68, 43.48], [2.92, 10.06, 41.97], [2.92, 12.4, 41.28], [2.92, 6.34, 41.26], [0.85, 9.14, 41.24], [0.85, 11.46, 40.55], [2.92, 12.84, 39.04], [0.85, 6.33, 38.35], [2.92, 9.12, 38.32], [0.85, 11.91, 38.3], [0.85, 14.24, 37.62], [0.82, 6.78, 36.1], [0.77, 9.01, 35.36], [2.85, 11.87, 35.02], [2.9, 5.84, 35.34], [2.85, 8.11, 34.64], [0.68, 9.37, 33.0], [0.61, 11.41, 32.06], [2.77, 14.91, 32.18], [2.76, 8.22, 32.31], [2.57, 10.41, 31.05], [2.92, 1.87, 50.87], [2.91, 4.13, 50.18], [2.91, 15.74, 50.18], [0.84, 1.01, 50.18], [0.84, 3.22, 49.45], [2.91, 4.54, 47.92], [0.84, 15.69, 47.26], [2.92, 0.82, 47.23], [0.84, 3.68, 47.11], [2.92, 14.78, 46.46], [0.85, 16.13, 44.9], [0.85, 0.77, 44.21], [2.92, 3.56, 44.19], [2.92, 15.21, 44.17], [2.92, 17.53, 43.48], [0.85, 1.22, 41.97], [0.85, 3.55, 41.28], [0.85, 15.19, 41.26], [2.92, 0.29, 41.24], [2.92, 2.61, 40.55], [0.85, 4.0, 39.04], [2.92, 15.17, 38.35], [0.85, 0.27, 38.32], [2.92, 3.07, 38.3], [2.92, 5.39, 37.62], [2.94, 15.59, 36.01], [2.98, 0.18, 35.37], [0.92, 2.98, 35.35], [0.86, 14.71, 35.22], [0.9, 17.01, 34.53], [3.05, 0.82, 33.09], [3.22, 3.08, 32.45], [0.9, 5.7, 32.61], [0.98, 17.64, 32.24], [1.23, 2.56, 31.46]], "relaxed_positions_A": [[4.14, 17.25, 7.39], [2.07, 4.08, 6.73], [2.07, 2.95, 8.91], [0.0, 1.6, 8.98], [0.0, 17.68, 11.07], [2.07, 4.27, 11.03], [2.07, 2.95, 13.12], [0.0, 1.6, 13.12], [0.0, 0.0, 15.19], [2.07, 4.3, 15.19], [2.07, 2.95, 17.26], [0.0, 1.6, 17.26], [0.0, 0.0, 19.33], [2.07, 4.3, 19.33], [2.07, 2.95, 21.4], [0.0, 1.6, 21.4], [0.0, 0.0, 23.47], [2.07, 4.3, 23.47], [2.05, 3.04, 25.68], [4.13, 1.64, 25.58], [4.07, 17.55, 27.5], [1.97, 4.28, 27.97], [1.38, 2.43, 29.69], [3.46, 1.07, 29.72], [4.14, 5.46, 7.39], [2.07, 9.97, 6.73], [2.07, 8.85, 8.91], [0.0, 7.5, 8.98], [0.0, 5.88, 11.07], [2.07, 10.16, 11.03], [2.07, 8.85, 13.12], [0.0, 7.5, 13.12], [0.0, 5.9, 15.19], [2.07, 10.2, 15.19], [2.07, 8.85, 17.26], [0.0, 7.5, 17.26], [0.0, 5.9, 19.33], [2.07, 10.2, 19.33], [2.07, 8.85, 21.4], [0.0, 7.5, 21.4], [0.0, 5.9, 23.47], [2.07, 10.2, 23.47], [2.11, 8.74, 25.47], [0.02, 7.38, 25.64], [-0.01, 6.03, 27.97], [2.31, 10.37, 27.26], [2.46, 9.49, 29.47], [0.35, 8.06, 29.74], [4.14, 11.36, 7.39], [2.07, 15.87, 6.73], [2.07, 14.74, 8.91], [0.0, 13.4, 8.98], [0.0, 11.78, 11.07], [2.07, 16.06, 11.03], [2.07, 14.75, 13.12], [0.0, 13.4, 13.12], [0.0, 11.8, 15.19], [2.07, 16.09, 15.19], [2.07, 14.75, 17.26], [0.0, 13.4, 17.26], [0.0, 11.8, 19.33], [2.07, 16.09, 19.33], [2.07, 14.75, 21.4], [0.0, 13.4, 21.4], [0.0, 11.8, 23.47], [2.07, 16.09, 23.47], [2.05, 14.77, 25.5], [4.13, 13.51, 25.38], [0.25, 11.88, 27.33], [2.03, 15.95, 27.64], [2.35, 14.39, 29.57], [0.28, 13.09, 29.6], [0.84, 10.67, 50.72], [0.84, 12.93, 50.03], [0.84, 6.85, 50.03], [2.9, 9.81, 50.03], [2.91, 12.03, 49.3], [0.84, 13.34, 47.77], [2.91, 6.8, 47.11], [0.84, 9.63, 47.08], [2.91, 12.48, 46.96], [0.84, 5.88, 46.31], [2.91, 7.24, 44.75], [2.91, 9.57, 44.06], [0.84, 12.36, 44.04], [0.84, 6.31, 44.02], [0.84, 8.64, 43.33], [2.91, 10.02, 41.82], [2.91, 12.35, 41.13], [2.91, 6.29, 41.11], [0.84, 9.09, 41.09], [0.84, 11.42, 40.4], [2.91, 12.8, 38.89], [0.84, 6.28, 38.2], [2.91, 9.07, 38.17], [0.84, 11.87, 38.16], [0.84, 14.19, 37.47], [0.8, 6.75, 36.0], [0.73, 8.95, 35.23], [2.79, 11.85, 34.9], [2.87, 5.86, 35.24], [2.81, 8.09, 34.58], [0.65, 9.29, 32.94], [0.54, 11.33, 32.0], [2.79, 15.03, 32.2], [2.72, 8.21, 32.27], [2.56, 10.41, 31.07], [2.91, 1.83, 50.72], [2.91, 4.08, 50.03], [2.91, 15.7, 50.03], [0.83, 0.96, 50.03], [0.84, 3.18, 49.3], [2.91, 4.49, 47.77], [0.84, 15.65, 47.11], [2.91, 0.78, 47.08], [0.84, 3.63, 46.96], [2.91, 14.73, 46.31], [0.84, 16.09, 44.75], [0.84, 0.72, 44.06], [2.91, 3.52, 44.04], [2.91, 15.16, 44.02], [2.91, 17.49, 43.33], [0.84, 1.17, 41.82], [0.84, 3.5, 41.13], [0.84, 15.14, 41.11], [2.91, 0.24, 41.09], [2.91, 2.57, 40.4], [0.84, 3.95, 38.89], [2.91, 15.13, 38.2], [0.84, 0.23, 38.17], [2.91, 3.02, 38.16], [2.91, 5.35, 37.47], [2.94, 15.57, 35.92], [3.0, 0.14, 35.28], [0.93, 2.94, 35.32], [0.88, 14.76, 35.14], [0.91, 17.03, 34.49], [3.08, 0.86, 33.08], [3.24, 3.07, 32.45], [0.89, 5.67, 32.58], [1.01, 17.71, 32.23], [1.23, 2.53, 31.5]], "largest_force_eV_per_A": 0.032}, "notes_on_the_results": {"warnings": ["In the slab of Nd₂O₂Te, the elements' potentials have shifted from the bulk's by amounts that differ by 0.29 eV, and their mean places its edges."]}, "run_times": ["structure search with the learned potential PET-MAD and D3 (142 atoms): 310 s on 16 vCPUs (AMD EPYC).", "r²SCAN+rVV10 potentials and edges of a bulk crystal in our DFT code, 2 runs (4 to 5 atoms): 4 to 9 s each on 16 vCPUs (AMD EPYC, Intel Xeon).", "HSE06 band edges of a bulk crystal in our DFT code (4 atoms): 7 s on 16 vCPUs (AMD EPYC).", "HSE06 band edges of a bulk crystal in our DFT code (5 atoms): 28 s on 16 vCPUs (AMD EPYC).", "r²SCAN+rVV10 relaxation of a slab in our DFT code, 5 runs (70 to 142 atoms): 43 to 886 s each on 16 vCPUs (AMD EPYC, Intel Xeon).", "r²SCAN+rVV10 single point of a slab in our DFT code, 5 runs (70 to 142 atoms): 60 to 274 s each on 16 vCPUs (AMD EPYC, Intel Xeon)."]}